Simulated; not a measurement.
{"material": "P-3m1 GeSb₄Te₇(0001) on I-42d SiO₂(110)", "family": "junctions of semiconductors and insulators", "design": {"substrate": "SiO2 I-42d", "film": "GeSb4Te7", "fit": 1}, "method": "Our DFT code. r²SCAN+rVV10 with PAW at 480 eV and a dipole correction, on two stoichiometric slabs that meet at one interface, in vacuum. A metal's slab is about 12 Å thick, and another's about 18 to 22 Å, or less in the densest crystals. The learned potential PET-MAD, with D3, thins the strained film, relaxes each slab's far face, and searches the placings of a few stored endings. It moves a magnetic metal, and some other magnets, only as a whole, and those thin as a usual metal does. For up to three pairs of endings, DFT then relaxes up to 6 Å on each side of the interface, with the rest of the film rigid, and the same atoms of each slab alone. The values are those of the pair with the highest work of separation less the cost of its two cuts, which is the potential's less what the bare slabs gain in DFT. Band edges are the unstrained bulk crystals' in HSE06, plus spin–orbit shifts from r²SCAN in VASP where an element is as heavy as Cu (in a magnet, only with Se, Br, Te or I). They are lined up by the atoms' potentials in each slab's middle, and followed to the interface along any field there. Where a metal's carriers enter r²SCAN's own bands, they are read just behind the relaxed atoms. The crystals were relaxed once beforehand in VASP's r²SCAN+rVV10, and PET-MAD ranked their faces.", "check_against_measurements": {"summary": "The valence offsets were compared with published measurements on 103 pairs, whatever face was measured, and the conduction offsets on 40, many of them derived from measured gaps. They were 0.91 and 0.93 eV off (root mean square). Half of the valence offsets were within 0.38 eV, but 19 missed by over 1 eV, and the worst by 3.9 eV. Sorted afterwards, those with a face that is said to be made neutral by a partly filled plane, or with a warning of a field, did no better than predicting no change, and those with a gap of over 6 eV were about 1.2 eV off. The work and the dipole are unchecked. About a fifth of the library was added after this comparison: most of its magnets, ordered alloys and semimetals, every crystal of over 24 atoms, and those with Pr, Nd or a noble gas.", "properties": {"valence offset": {"bar": "missed, with a mean error in a change of 0.92 eV, against a bar of 0.35 and 1.76 for predicting no change", "least_change_taken_as_resolved": "0.95 eV"}, "conduction offset": {"bar": "missed, with a mean error in a change of 0.70 eV, against a bar of 0.35 and 1.42 for predicting no change", "least_change_taken_as_resolved": "0.95 eV"}}}, "known_limit": "Our DFT code often warns that a k-mesh, which is shifted off Γ, lacks the crystal's symmetry. For 107 bulk crystals with that warning, the HSE06 gaps were within 0.1 eV of VASP's. Its effect on the slabs is untested.", "no_result": "The band edges of bulk GeSb₄Te₇ couldn't be calculated, so no DFT was run on the interface. The electrons did not reach self-consistency.", "run_times": ["r²SCAN+rVV10 potentials and edges of a bulk crystal in our DFT code, 2 runs (6 to 12 atoms): 6 to 17 s each on 16 vCPUs (AMD EPYC).", "HSE06 band edges of a bulk crystal in our DFT code, 2 runs (6 to 12 atoms): 8 to 36 s each on 16 vCPUs (AMD EPYC).", "a step, with no result: 393 s on 16 vCPUs (AMD EPYC).", "structure search with the learned potential PET-MAD and D3 (159 atoms): 553 s on 16 vCPUs (AMD EPYC)."]}